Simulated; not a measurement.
{"what": "One Ar atom of 35 eV hits bare Si(100), with buckled dimers (p(2×2)), after adding 10.2 Cl per nm², along the normal, as an ion from a plasma would", "aimed_at": "a point 0.1 Å from the highest atom, which is Cl", "series": "Other records change one of the energy, the projectile, the angle, the aim and the surface.", "method": "Born–Oppenheimer dynamics on r²SCAN forces from plane-wave PAW DFT in VASP, at a cutoff of 400 eV, with the PAW files Si_GW, H_GW, Cl_h and Ar_GW, the Γ point, Gaussian smearing of 0.08 eV and no dipole correction. Our script moved the atoms by velocity Verlet, with a varying time step. The slab was relaxed in r²SCAN, to forces of 0.03 eV/Å, and starts at rest, with no thermal or zero-point motion. The Ar arrives as a neutral atom with 35 eV far from the surface, and stands for an ion that has been neutralised on its way in. The atoms at the slab's back are on weak springs, with friction and a mass of at least 16 daltons, so that they take up the shock as a deep solid would. Atoms over 6.1 Å to the side of the first contact have a weaker friction, which takes up what would have spread sideways, unless the projectile has touched them or they're off their sites. Spin-polarised states are tried as atoms come loose. They're also tried every 70 steps while a bond is broken. From 151 fs on, up to 32 more trials come every four steps while a recoil of B, C, N, O, S, Se, Mo or W that has been torn from its bonds has no moment, or has come back with a high spin (when a lower one is tried), and up to 20 of them every ten steps while a bond is broken and there's no spin. A torn recoil counts as loose. If a trial's state is lower, and the atom or group that gains the moment is loose, that gets the difference back as motion, having been pulled back by too high a state. Otherwise the difference is lost. Whatever comes clear of the slab is taken out of the cell, and its energy is corrected for the rest of its way by calculating it and the slab apart. The run ends 60 fs after the last atom had 1 eV or was on its way out, or at a limit of time or steps. It goes on for up to 510 fs after the hardest collision while a halogen, or a projectile heavier than He, is driven in and most of the energy is potential, since it may then rebound. If a bond has changed, an atom other than H is over 2 Å from its place, or the slab has gained or lost an atom, it's then relaxed with its back held, which is a sudden quench. In the energy's account and the table of steps, what can't get away counts as it was when taken out. Any fall to another spin state that VASP made by itself, between trials, counts in the total's error.", "surface": "The slab was cut from the bulk crystal, with 7 atomic layers and an H-capped back. The lowest 2 layers and their H are held. The p(2×2) buckling stands in for the real face's closely related c(4×2). The modified layer is the lowest of 11,095 structures that a search on learned potentials tried, of which r²SCAN+rVV10 in our DFT code relaxed and ranked the best. It needn't be the form that a plasma leaves. For this impact it was repeated sideways, to 2 times the area and thickened by 2.7 Å of its crystal. The cell is Si₁₄₄Cl₂₄H₃₂, over 236 Å², and 15.7 Å thick. Here only 64 atoms count as its back, and the rest are free. Before the impact, as judged by distance, 24 of the cell's 24 Cl atoms are already bonded to the host (as 14 SiCl, 2 SiCl₂ and 2 SiCl₃).", "known_errors": "This is one trajectory, and no yield or mean. The first collision changes smoothly with the aim and the energy, but what leaves and what damage stays can change wholly with a shift of a few tenths of an Å, as a real surface's vibrations would bring. The surface is undamaged, where one under a plasma is soon disordered. The electrons stay in their ground state, so an ion's neutralisation energy and any heating of the electrons are left out. The usual cells' sizes and frictions were tested with the learned potential NEP89 and a ZBL repulsion, on 780 impacts of Ar at 25 to 75 eV on 13 surfaces, against cells of about 800 to 1,500 atoms, which for the amorphous ones were wider but no deeper. The projectile's fate was the same in 97%, and the energy that it kept differed by a mean 0.4% of the impact's. Where either cell lost an atom off its top, both lost as many in about 70%. The counts of broken bonds differed by 28% of their mean. This sort of impact hasn't been checked against measurements.", "depths": "Depths count down from the host's top, which is the highest atom of its own elements in the slab at rest, outside any loose molecule, and are negative above that. Bonds are judged by distance.", "first_atoms_near_the_line_of_flight_in_r²SCAN": [{"atom": "Cl", "depth_Å": -1.03, "off_the_line_by_Å": 0.1, "bonded_to": "1 Si", "its_shortest_bond_Å": 2.04, "Bader_charge_e": -0.72}, {"atom": "Si", "depth_Å": 0.0, "off_the_line_by_Å": 1.68, "bonded_to": "1 Si and 3 Cl", "its_shortest_bond_Å": 2.04, "Bader_charge_e": 2.1}, {"atom": "Si", "depth_Å": 2.31, "off_the_line_by_Å": 1.11, "bonded_to": "4 Si", "its_shortest_bond_Å": 2.34}, {"atom": "Si", "depth_Å": 2.83, "off_the_line_by_Å": 1.95, "bonded_to": "3 Si and 1 Cl", "its_shortest_bond_Å": 2.06, "Bader_charge_e": 0.69}], "outcome_in_r²SCAN": "The Ar is reflected, but lacks 0.03 eV along the normal to get away, and so would fall back, which wasn't followed. Knocked off the top: SiCl₂. Once relaxed, atoms of the slab that have moved by over 1 Å: 2 Si and 4 Cl (the deepest began 3.0 Å beneath the host's top), of which 1 took a like atom's place. The furthest move is 4.24 Å. Bonds between its remaining atoms that are broken: 2 Si–Si. New ones: 3 Si–Si and 1 Si–Cl (2.10 to 2.60 Å).", "the_trajectory_in_r²SCAN": {"fs": 457, "steps": 192, "the_projectile's_greatest_depth_Å": -1.92, "its_closest_approaches_Å": {"Cl": 1.52, "Si": 2.74}, "falls_to_a_lower_electronic_state": ["0.04 eV at 154 fs", "0.13 eV at 214 fs", "0.13 eV at 289 fs"], "what_came_clear": [{"what": "Ar", "through": "the top", "clear_after_fs": 199, "lacks_along_the_normal_to_get_away_eV": 0.03, "kinetic_energy_sideways_eV": 0.08, "cost_of_the_rest_of_its_way_when_taken_out_eV": 0.03}, {"what": "SiCl₂", "through": "the top", "clear_after_fs": 349, "from_depths_Å": [0.0, -0.6, -0.6], "degrees_from_the_normal": 11, "cost_of_the_rest_of_its_way_when_taken_out_eV": 0.03, "kinetic_energy_of_spinning_and_vibrating_then_eV": 0.61}], "greatest_kinetic_energy_of_one_of_the_slab's_atoms_eV": {"Si": {"in_the_trajectory": 8.6, "from_a_head-on_collision_of_two_free_atoms": 33.94}, "Cl": {"in_the_trajectory": 30.18, "from_a_head-on_collision_of_two_free_atoms": 34.88}}, "where_the_energy_is_at_the_end_eV": {"the_motion_of_all_that_left": 1.33, "the_motion_of_all_that_stayed": 9.73, "potential_energy": 15.11, "taken_up_by_friction": 8.25, "lost_in_changes_of_electronic_state": 0.3, "lost_by_the_total's_error": 0.27}, "some_steps": {"columns": ["fs", "the projectile's depth, Å", "its kinetic energy, eV", "its nearest atom, Å", "the slab's kinetic energy, eV", "the potential energy, eV"], "rows": [[1.0, -4.7, 35.01, "Cl 3.67", 0.0, 0.0], [6.0, -4.05, 34.89, "Cl 3.02", 0.0, 0.12], [11.0, -3.4, 33.63, "Cl 2.38", 0.02, 1.34], [16.3, -2.76, 25.86, "Cl 1.78", 0.71, 8.4], [21.7, -2.27, 8.82, "Cl 1.52", 8.78, 17.46], [26.1, -2.08, 1.41, "Cl 1.73", 22.66, 10.86], [67.7, -1.93, 0.05, "Cl 3.08", 19.68, 15.13], [109.6, -1.94, 0.07, "Cl 3.28", 12.4, 22.43], [151.5, -2.0, 0.08, "Cl 3.83", 9.61, 24.9], [193.5, -2.05, 0.08, "Cl 4.06", 12.01, 21.73], [235.5, null, null, null, 13.6, 19.01], [445.2, null, null, null, 10.4, 14.77]]}}, "the_hardest_collision": {"about": "The step with the greatest force on the projectile, before anything had left. Its potential energy counts from the slab at rest and the projectile far away, and is a single point in each method on r²SCAN's structures. ", "fs": 21.7, "depth_Å": -2.27, "nearest_atom": "Cl", "distance_Å": 1.52, "r²SCAN_force_eV_per_Å": 44.9, "the_projectile's_kinetic_energy_eV": 8.82, "potential_energy_eV": {"r²SCAN": 17.46, "r²SCAN+rVV10": 17.35, "PBEsol": 16.49, "RPBE": 17.46}, "the_methods'_spread": "0.97 eV, which is 3% of the impact's energy"}, "afterwards": {"about": "The slab was relaxed in r²SCAN to forces of 0.06 eV/Å, which can leave a few tenths of an eV of strain. The lasting energy is that of this slab, and of each atom or group that was taken out, relaxed and at rest, over the untouched slab's and the free projectile's. The other methods' are single points on r²SCAN's structures. One k-point couples the damage to its periodic images, so each method's value includes +0.13 eV, by which a shifted 2×2 mesh changes r²SCAN's on the same structures.", "lasting_energy_eV (negative is downhill)": {"r²SCAN": 5.16, "r²SCAN+rVV10": 5.43, "PBEsol": 4.5, "RPBE": 4.19}, "methods_on_its_sign": "they agree", "starting_places_with_no_like_atom_within_1_Å": "3 Si and 5 Cl", "the_furthest_moves_of_over_1_Å": ["Cl from -0.09 -0.04 1.03 to -3.67 0.28 -1.22", "Cl from -3.20 0.36 -1.24 to -3.28 -2.47 0.10", "Si from -2.54 -0.41 -3.03 to -3.43 -1.69 -1.92", "Cl from -5.37 -2.79 -1.07 to -5.75 -4.35 -0.71", "Cl from -1.28 -2.74 -0.66 to -0.07 -2.20 -0.62", "Si from 1.03 -0.41 -2.31 to 0.35 -0.43 -3.19"]}, "starting_structure": {"about": "36 atoms at and beneath the first contact, relaxed in r²SCAN. All places are in Cartesian Å, with x and y from the aim, and z from the host's top. The line of flight crosses x = y = 0 at z = 1.02.", "cell": [[10.872, 10.872, 0.0], [-10.872, 10.872, 0.0], [0.0, 0.0, 29.7]], "r²SCAN_gap_on_these_k-points_eV": 1.4, "atoms": ["Cl -0.09 -0.04 1.03", "Cl 2.41 -2.17 0.64", "Cl 2.91 1.08 0.57", "Si 1.63 -0.40 0.00", "Cl -1.28 -2.74 -0.66", "Cl -0.28 2.85 -1.08", "Cl -5.37 -2.79 -1.07", "Cl 5.50 -2.79 -1.07", "Cl -2.89 5.18 -1.09", "Cl -2.89 -5.69 -1.09", "Cl 3.74 4.39 -1.21", "Cl -3.20 0.36 -1.24", "Cl 1.44 -4.33 -1.95", "Cl 1.44 6.54 -1.95", "Si 1.03 -0.41 -2.31", "Cl 4.10 0.75 -2.42", "Si -0.83 -1.95 -2.52", "Si 2.77 5.21 -2.82", "Si 2.77 -5.66 -2.82", "Si 0.31 1.93 -2.83", "Si -3.05 -4.90 -2.99", "Si -4.89 -3.35 -3.00", "Si -2.54 -0.41 -3.03", "Cl -4.79 2.92 -3.03", "Si -1.21 -3.87 -4.05", "Si 1.44 3.72 -4.06", "Si -1.35 1.19 -4.27", "Si -4.08 -1.56 -4.30", "Si -3.82 4.18 -4.34", "Si 1.97 -0.92 -4.39", "Si 3.70 0.70 -4.46", "Si 2.88 -2.82 -5.47", "Si 2.81 2.57 -5.58", "Si -2.57 2.67 -5.61", "Si 0.12 -0.08 -5.65", "Si -2.60 -2.80 -5.64"]}, "run_times": ["r²SCAN relaxation in VASP (200 atoms): 1,520 s on 32 vCPUs (AMD EPYC).", "single points of a free atom or molecule in VASP, in several spin states (r²SCAN), 2 runs (1 to 3 atoms): 32 to 82 s each on 16 vCPUs (AMD EPYC).", "a leg of a r²SCAN trajectory in VASP, 8 runs (201 atoms): 6,914 to 7,648 s each on 32 vCPUs (AMD EPYC, Intel Xeon).", "r²SCAN relaxation in VASP, after an impact (197 atoms): 3,623 s on 32 vCPUs (AMD EPYC).", "single points in VASP (r²SCAN, r²SCAN+rVV10, PBEsol, RPBE), 3 runs (197 to 201 atoms): 638 to 1,251 s each on 32 vCPUs (AMD EPYC).", "single points of a free atom or molecule in VASP, in several spin states (r²SCAN, r²SCAN+rVV10, PBEsol, RPBE), 2 runs (1 to 3 atoms): 54 to 78 s each on 16 vCPUs (AMD EPYC).", "r²SCAN relaxation in VASP, after an impact (3 atoms): 132 s on 4 vCPUs (Intel Xeon).", "single point in VASP (r²SCAN), 2 runs (197 to 200 atoms): 723 to 798 s each on 32 vCPUs (AMD EPYC, Intel Xeon).", "r²SCAN single point in VASP, with Bader's charges by critic2 (200 atoms): 354 s on 32 vCPUs (Intel Xeon)."]}